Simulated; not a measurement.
{"series": "Adsorption of SiMe2Cl2 on α-Al₂O₃(0001)", "what_changes": "how the surface is ended", "about": "These values are gathered from the members' own records, and the series may have further members that aren't given here. A pair of members is compared in the methods that have both. The methods disagree on it if two put it in opposite orders, each by more than any stated margin, and it's otherwise too close to tell if one is within that margin. Signs are counted likewise. A percentage is null where the mean size is within the margin. Agreement between methods doesn't show that they're right.", "quantities": [{"quantity": "adsorption energy, in eV", "methods_and_checks": ["Plane-wave PAW DFT, with one adsorbate in a periodic slab's cell. A learned potential proposed the poses, r²SCAN+rVV10 relaxed the best, and the other functionals took its lowest structure, which they relaxed again on metals and left as it was elsewhere, so another form may be lower in them. Each value is for the lowest structure found in which the adsorbate stays whole, counted from the clean slab and the free adsorbate, and is negative for binding. A member that reacted in every start, or in effect in its lowest structure, is missing. Reactions weren't searched for and no barrier was calculated, so a member with no remark on a lower product may be only metastable too. Members can also differ in their cell, as each one's coverage shows, and unlike surfaces in their slab's thickness and in how fully they're ended."], "members": [{"member": "bare α-Al₂O₃(0001)", "note": "0.7 per nm²; Cl bonded to the surface's Al at 2.38 Å; the search also met a lower product of a reaction, at -2.11 eV in r²SCAN+rVV10; its class is unchecked against measurements", "r²SCAN+rVV10": -1.08, "rev-vdW-DF2": -0.97, "RPBE-D3": -1.04, "HSE06-D3": -1.27, "ωB97M-V": -1.1}, {"member": "fluorinated α-Al₂O₃(0001), with 15.3 bridging F per nm²", "note": "0.7 per nm²; no bond to the surface; its class is unchecked against measurements", "r²SCAN+rVV10": -0.33, "rev-vdW-DF2": -0.29, "RPBE-D3": -0.34, "HSE06-D3": -0.44, "ωB97M-V": -0.36}, {"member": "hydroxylated α-Al₂O₃(0001), with 15.3 bridging OH per nm²", "note": "0.7 per nm²; hydrogen-bonded; its class is unchecked against measurements", "r²SCAN+rVV10": -0.54, "rev-vdW-DF2": -0.49, "RPBE-D3": -0.6, "HSE06-D3": -0.66, "ωB97M-V": -0.57}], "agreement": {"margin": 0.05, "all methods": {"on_each_member's_sign": {"agree": 3, "disagree": 0}, "on_each_pair's_order": {"agree": 3, "disagree": 0}}, "rev-vdW-DF2 against r²SCAN+rVV10": {"on_each_member's_sign": {"agree": 3, "disagree": 0}, "on_each_pair's_order": {"agree": 3, "disagree": 0}, "mean_difference": 0.0667, "mean_absolute_difference_as_percent_of_the_mean_size": 10.3, "mean_absolute_difference_in_changes_between_members_as_percent_of_their_mean_size": 9.3}, "RPBE-D3 against r²SCAN+rVV10": {"on_each_member's_sign": {"agree": 3, "disagree": 0}, "on_each_pair's_order": {"agree": 3, "disagree": 0}, "mean_difference": -0.01, "mean_absolute_difference_as_percent_of_the_mean_size": 5.6, "mean_absolute_difference_in_changes_between_members_as_percent_of_their_mean_size": 13.3}, "HSE06-D3 against r²SCAN+rVV10": {"on_each_member's_sign": {"agree": 3, "disagree": 0}, "on_each_pair's_order": {"agree": 3, "disagree": 0}, "mean_difference": -0.14, "mean_absolute_difference_as_percent_of_the_mean_size": 21.5, "mean_absolute_difference_in_changes_between_members_as_percent_of_their_mean_size": 10.7}, "ωB97M-V against r²SCAN+rVV10": {"on_each_member's_sign": {"agree": 3, "disagree": 0}, "on_each_pair's_order": {"agree": 3, "disagree": 0}, "mean_difference": -0.0267, "mean_absolute_difference_as_percent_of_the_mean_size": 4.1, "mean_absolute_difference_in_changes_between_members_as_percent_of_their_mean_size": 1.3}}}]}